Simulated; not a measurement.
{"series": "Pairs of Mg on a site of Zr with a defect on a site of Zr in monoclinic ZrO2, at the charge -4", "what_changes": "the partner", "about": "These values are gathered from the members' own records, and the series may have further members that aren't given here. A pair of members is compared in the methods that have both. The methods disagree on it if two put it in opposite orders, each by more than any stated margin, and it's otherwise too close to tell if one is within that margin. Signs are counted likewise. A percentage is null where the mean size is within the margin. Agreement between methods doesn't show that they're right.", "quantities": [{"quantity": "the relaxation volume with the Fermi level tied to the valence band's edge, in Å³", "methods_and_checks": ["Plane-wave PAW DFT, from supercells' stresses, with each method on its own lattice. Against measurements, and as a share of their mean size, HSE06 missed the volumes of 12 dopants in Si, Ge, GaAs and diamond by 20% on average, the pressure shifts of 16 levels in Si, Ge, GaAs and InP by 19%, and the traceless dipoles of 6 defects in Si and diamond by 26%, with every clear sign right. Most of those levels' shifts are largely the band's own. No other host was checked, and so no oxide or nitride."], "members": [{"member": "Ge on a site of Zr", "note": "In the search this pair lay above its separated parts at every Fermi level, so it isn't bound, and would last only while they can't move.", "HSE06": 11.1, "DD-r²SCAN": 16.6, "r²SCAN": 15.8}, {"member": "Mg on a site of Zr", "note": "In the search this pair lay above its separated parts at every Fermi level, so it isn't bound, and would last only while they can't move.", "HSE06": 2.8, "DD-r²SCAN": 6.7, "r²SCAN": 6.2}], "agreement": {"margin": 0.7, "all methods": {"on_each_member's_sign": {"agree": 2, "disagree": 0}, "on_each_pair's_order": {"agree": 1, "disagree": 0}}, "DD-r²SCAN against HSE06": {"on_each_member's_sign": {"agree": 2, "disagree": 0}, "on_each_pair's_order": {"agree": 1, "disagree": 0}, "mean_difference": 4.7, "mean_absolute_difference_as_percent_of_the_mean_size": 67.6, "mean_absolute_difference_in_changes_between_members_as_percent_of_their_mean_size": 19.3}, "r²SCAN against HSE06": {"on_each_member's_sign": {"agree": 2, "disagree": 0}, "on_each_pair's_order": {"agree": 1, "disagree": 0}, "mean_difference": 4.05, "mean_absolute_difference_as_percent_of_the_mean_size": 58.3, "mean_absolute_difference_in_changes_between_members_as_percent_of_their_mean_size": 15.7}}}]}